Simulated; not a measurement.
{"formula": "Ba9SrTi10O30", "space_group": "P4", "property": "relaxed structure and ground state", "method": {"name": "PBE0", "program": "dft", "in_general": "The crystal is relaxed with density functional theory in a plane-wave PAW code, using PBE0, a hybrid functional with a quarter of exact exchange, with spin. DFT starts from a learned potential's guess (PET-MAD or PET-OMat) where that lies near the starting structure, and from the starting structure too where the guess goes far. A few collinear magnetic orders are tried wherever a moment survives, and the relaxation keeps the starting symmetry unless such an order lowers it. All this is at 0 K, for perfectly ordered crystals, without zero-point energy, spin–orbit coupling, a Hubbard U or long-range dispersion forces. Here r²SCAN relaxes each crystal first and searches its magnetic orders. PBE0 then relaxes it again on a coarser k-mesh, and its energy is corrected to the usual mesh by the change that r²SCAN shows between the two. In HSE06, where we tested it, that leaves an error of about 2 meV per atom in an insulator, and up to 20 in a metal. Where both functionals give a crystal no moments and a gap of over 0.15 eV, and r²SCAN shows that the coarser mesh displaces its structure, that is corrected in the same way.", "caveats": ["The real crystal has Ba and Sr at random. This is an ordered model of it, in a supercell of ten formula units."]}, "values": {"volume_Å3_per_atom": 12.79, "density_g_per_cm3": 5.92, "band_gap_eV": 4.12, "magnetic_order": "none"}, "structure": {"cell": {"a": 8.821, "c": 8.222}, "sites": [["Ba", "1a", 0, 0, 0], ["Ba", "4d", 0.1994, 0.4008, -0.0007], ["Ba", "4d", 0.1996, 0.4004, 0.5], ["Sr", "1a", 0, 0, 0.4895], ["Ti", "1b", 0.5, 0.5, 0.2409], ["Ti", "1b", 0.5, 0.5, 0.7399], ["Ti", "4d", 0.1, 0.7011, 0.2422], ["Ti", "4d", 0.0993, 0.7024, 0.7386], ["O", "1b", 0.5, 0.5, 0.0217], ["O", "1b", 0.5, 0.5, 0.5212], ["O", "2c", 0, 0.5, 0.2634], ["O", "2c", 0, 0.5, 0.7592], ["O", "4d", 0.0987, 0.1976, 0.2657], ["O", "4d", 0.0993, 0.1991, 0.7614], ["O", "4d", 0.0996, 0.701, 0.023], ["O", "4d", 0.0987, 0.7055, 0.5202], ["O", "4d", 0.3004, 0.601, 0.2626], ["O", "4d", 0.3, 0.6011, 0.7609]], "relaxed_in": "PBE0", "starting_structure": "a guess, made by putting Sr on some of the Ba sites of a supercell of BaTiO3", "before_relaxation": {"space_group": "P4", "cell": {"a": 8.901, "c": 8.027}, "sites": [["Ba", "1a", 0, 0, 0], ["Ba", "4d", 0.2, 0.4, 0], ["Ba", "4d", 0.2, 0.4, 0.5], ["Sr", "1a", 0, 0, 0.5], ["Ti", "1b", 0.5, 0.5, 0.239], ["Ti", "1b", 0.5, 0.5, 0.739], ["Ti", "4d", 0.1, 0.7, 0.239], ["Ti", "4d", 0.1, 0.7, 0.739], ["O", "1b", 0.5, 0.5, 0.0105], ["O", "1b", 0.5, 0.5, 0.5105], ["O", "2c", 0, 0.5, 0.256], ["O", "2c", 0, 0.5, 0.756], ["O", "4d", 0.1, 0.2, 0.256], ["O", "4d", 0.1, 0.2, 0.756], ["O", "4d", 0.1, 0.7, 0.0105], ["O", "4d", 0.1, 0.7, 0.5105], ["O", "4d", 0.3, 0.6, 0.256], ["O", "4d", 0.3, 0.6, 0.756]]}}, "notes_on_the_results": {"notes": ["Relaxed Ba₉SrTi₁₀O₃₀: space group P4, 50 atoms in the primitive cell, 12.79 Å³ per atom, 5.92 g/cm³", "Neighbours: Ba1, Ba2 and Ba3 have 12 O at 2.77 to 2.97 Å [BaO₁₂ cuboctahedron]. Sr has 12 O (4 at 2.68, 4 at 2.75 and 4 at 2.97 Å) [SrO₁₂ cuboctahedron]. Ti1, Ti2, Ti3 and Ti4 have 6 O (5 at 1.80 to 2.00 and 1 at 2.29 to 2.34 Å) [TiO₆ octahedron, uneven bonds, angles 84 to 96°]. O1, O2 and O7 have 2 Ti (1 at 1.80 and 1 at 2.30 to 2.34 Å) (180° apart) and 4 Ba at 2.79 to 2.80 Å. O3, O4, O9 and O10 have 2 Ti at 1.98 to 2.00 Å (170° apart) and 4 Ba at 2.77 to 2.93 Å. O5 and O6 have 2 Ti at 1.96 to 1.98 Å (169° apart), 1 Sr at 2.68 to 2.97 Å and 3 Ba at 2.77 to 2.97 Å. O8 has 2 Ti at 1.80 and 2.29 Å (178° apart), 1 Sr at 2.75 Å and 3 Ba (1 at 2.79, 1 at 2.80 and 1 at 2.84 Å). The shortest Ba–Ti distance is 3.41 Å, Sr–Ti 3.44 Å, Ti–Ti 3.91 Å, Ba–Ba 3.93 Å and Ba–Sr 3.95 Å.", "Formation energy: −3.257 eV per atom, from bcc Ba (space group Im-3m), fcc Sr (space group Fm-3m), ω-Ti (space group P6/mmm; PBE0 puts this form 12 meV per atom lower than hcp Ti) and O₂ molecules.", "Magnetism: no moments.", "r²SCAN had relaxed the crystal to 12.87 Å³ per atom.", "Band gap (PBE0): 4.12 eV. Whether it is direct is left open, since the calculated cell is nearly 10 copies of a smaller one, whose bands it folds together. On this structure r²SCAN's gap is 2.28 eV."]}, "run_times": {"this_calculation": ["The learned potential PET-MAD, first guess at the structure, which DFT may not use (50 atoms): 13 s on 4 vCPUs (AMD EPYC).", "r²SCAN single point, 4 runs (50 atoms): from 13 s (3×3×3 k-mesh) to 43 s (3×3×3 k-mesh, spin-polarised) on 16 vCPUs (AMD EPYC), summing to 1.8 min.", "r²SCAN relaxation (50 atoms, 3×3×3 k-mesh, 7 steps): 86 s on 16 vCPUs (AMD EPYC).", "PBE0 relaxation (50 atoms, 3×3×3 k-mesh, 8 steps): 17 min on 32 vCPUs (AMD EPYC).", "r²SCAN single point with band energies, 6 runs (50 atoms, 3×3×3 k-mesh): from 23 s (bands at 6 k-points) to 67 s (bands at 20 k-points) on 16 vCPUs, summing to 4.4 min.", "PBE0 single point with band energies (50 atoms, 3×3×3 k-mesh, bands at 6 k-points): 15 min on 32 vCPUs (AMD EPYC).", "Together these used 19 vCPU-hours."]}}